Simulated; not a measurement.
{"subject": "Diffusion of Ti along the Σ5 (001) twist boundary of Mo (bcc)", "series": ["Solutes and the host's own atoms diffusing along the Σ5 (001) twist boundary of Mo (bcc), in which the moving element changes", "Diffusion of Ti along grain boundaries of Mo (bcc), in which the boundary changes", "Diffusion of Ti along the Σ5 (001) twist boundary of metals, in which the host changes"], "method": "Plane-wave PAW r²SCAN, at a cutoff of 450 eV, with no spin–orbit coupling, zero-point energy, tunnelling or entropy. The periodic cell has 164 sites and one defect, 10.0 Å from its images. Its size is fixed, as are the atoms at its second boundary, 13.1 Å away. The perfect crystal's cell has 128 sites, and meshes that are about as dense. A learned potential proposed the defect's forms and the hops between them, some of several atoms at once, within about 4.5 Å of the boundary. An optimiser of ours then relaxed on r²SCAN's forces the forms that might be lowest, and the forms and saddles of the lowest routes, aiming at 0.03 eV/Å, on 4 k-points and with a Gaussian smearing of 0.25 eV. Those runs had no spin. It passed by those of the host's hops that the potential, corrected by the case's DFT results, put about 0.3 eV or more under their route's top. For some lesser hop it found only a path that stays under the route's top, and no saddle. Hops in which atoms pass from site to site in a ring round the cell were left out. Each relaxed hop was traced from end to end, in steps that move no atom by more than about 1 Å, so a short one may have no points but its ends and its top. No frequencies were calculated. Each energy is a single point on 22 k-points, with a search for lower electronic states, extrapolated from a smearing of 0.15 eV. There the program solves a few k-points and interpolates to the rest, and the search's trials take a coarser mesh. The other methods are such single points on r²SCAN's deciding structures, on 22 k-points, scaled to their own volume of Mo: PBEsol (330 eV, lengths × 0.9932) and RPBE (330 eV, lengths × 1.008). Lengths, charges and moments are r²SCAN's. A route is a chain of hops that carries Ti on without end, at least partly along the named direction, and its migration barrier is its highest point over that defect's lowest form. A guest and its vacancy or extra atom travel together, within about half the cell's width, so routes on which they part are left out. Each activation energy counts from the lowest state in its own cell, so where the boundary binds the mover it can have a higher one than the crystal and still carry more. An activation energy adds the cost of forming that defect from the lowest state of Ti in the same cell, with the host's atoms taken from or given to the perfect crystal.", "known_errors": "In random cases without a gap, a second search, twice as hard and on another potential, changed the easiest direction's value by 0.03 eV on average (2% of the mean value), and by over 0.1 eV in 4 of 32, and the other direction's by 0.02 eV on average (1% of the mean value), and by over 0.1 eV in 3 of 32. In tests, mostly of metals' grain boundaries, a new search in a cell of about twice the area changed the easiest direction's value by 0.15 eV on average (8% of the mean value), and by over 0.1 eV in 7 of 12, and the other direction's by 0.13 eV on average (6% of the mean value), and by over 0.1 eV in 3 of 11. One ordered boundary or interface at 0 K isn't a real one, which is more disordered and has many routes.", "lab_check": "This sort missed its lab check, of activation energies in metals. Differences between guests in one metal were off by 0.41 eV, or 148% of their measured size. Differences between metals' self-diffusion were off by 0.50 eV, or 54% of their measured size. Most guests' measurements are of the triple product, which includes segregation, and were compared with the route's top over the guest in the perfect crystal. The median of three of our higher-energy boundaries stood for a polycrystal. Each was taken in its easiest direction, though a real polycrystal needs the harder ones too.", "clean_boundary": {"method": "r²SCAN", "crystal": "bcc", "sigma": 5, "disorientation_deg": 36.87, "energy_J_m2": 2.285, "excess_volume_A": 0.18, "work_of_separation_J_m2": 4.71, "roomiest_hole_radius_A": 2.09, "roomiest_hole_radius_in_the_bulk_A": 1.76, "repeat_in_coincidence_cells": 1, "found_by": "A search of 1,030 trials on interatomic potentials, ranked by the learned PET-MAD, varied the grains' slide, the boundary's number of atoms and its repeat, at the crystal's composition. r²SCAN relaxed the lowest candidates, and this is the lowest of those that ended soundly, or the simplest that ties with it. Another form lies within 3% of its energy."}, "in_the_perfect_crystal": [{"defect": "Ti on a site", "searched": {"PET-MAD": {"starts": 5, "forms": 1}, "r²SCAN": {"forms": 1}}, "forms": [{"form": "A", "Ti": {"neighbours_A": {"Mo": [2.74, 2.74, 2.74, 2.74, 2.74, 2.74, 2.74, 2.74, 3.14, 3.14, 3.14, 3.14, 3.14, 3.14]}, "next_atom_beyond_those_A": 4.46, "Voronoi_volume_A3": 15.8, "from_the_nearest_Mo_site_A": 0.0, "Bader_charge_e": 1.2}, "over_the_lowest_form_eV": {"r²SCAN": 0.0}}], "lowest_form_over_the_lowest_state_of_Ti_here_eV": {"r²SCAN": 0.0, "PBEsol": 0.0, "RPBE": 0.0}}, {"defect": "Ti in place of Mo, with one Mo vacancy", "searched": {"PET-MAD": {"starts": 25, "forms": 8, "paths": 19}, "r²SCAN": {"forms": 7, "paths": 3}}, "forms": [{"form": "A", "Ti": {"neighbours_A": {"Mo": [2.74, 2.74, 2.74, 2.74, 2.74, 2.74, 2.75, 2.75, 3.14, 3.14, 3.14, 3.14, 3.15, 3.15]}, "next_atom_beyond_those_A": 4.46, "Voronoi_volume_A3": 15.8, "from_the_nearest_Mo_site_A": 0.0, "Bader_charge_e": 1.21}, "emptiest_Mo_site_before_it_was_emptied": {"neighbours_A": {"Mo": [2.73, 2.73, 2.73, 2.73, 2.73, 2.73, 2.73, 2.73, 3.15, 3.15, 3.15, 3.15, 3.15, 3.15]}, "next_atom_beyond_those_A": 4.46, "Voronoi_volume_A3": 15.6}, "nearest_atom_to_that_site_now_A": 2.71, "Ti_to_that_A": 6.86, "over_the_lowest_form_eV": {"r²SCAN": 0.0}}, {"form": "B", "Ti": {"neighbours_A": {"Mo": [2.74, 2.74, 2.74, 2.74, 2.74, 2.74, 2.74, 2.74, 3.14, 3.14, 3.14, 3.14, 3.17, 3.17]}, "next_atom_beyond_those_A": 4.46, "Voronoi_volume_A3": 15.8, "from_the_nearest_Mo_site_A": 0.0, "Bader_charge_e": 1.19}, "emptiest_Mo_site_before_it_was_emptied": {"neighbours_A": {"Mo": [2.73, 2.73, 2.73, 2.73, 2.73, 2.73, 2.73, 2.73, 3.15, 3.15, 3.15, 3.15, 3.15, 3.15]}, "next_atom_beyond_those_A": 4.46, "Voronoi_volume_A3": 15.6}, "nearest_atom_to_that_site_now_A": 2.71, "Ti_to_that_A": 6.3, "over_the_lowest_form_eV": {"r²SCAN": 0.02}}, {"form": "C", "Ti": {"neighbours_A": {"Mo": [2.74, 2.74, 2.74, 2.74, 2.74, 2.74, 2.75, 2.75, 3.13, 3.13, 3.13, 3.13, 3.15, 3.15]}, "next_atom_beyond_those_A": 4.45, "Voronoi_volume_A3": 15.8, "from_the_nearest_Mo_site_A": 0.01, "Bader_charge_e": 1.21}, "emptiest_Mo_site_before_it_was_emptied": {"neighbours_A": {"Mo": [2.73, 2.73, 2.73, 2.73, 2.73, 2.73, 2.73, 2.73, 3.15, 3.15, 3.15, 3.15, 3.15, 3.15]}, "next_atom_beyond_those_A": 4.46, "Voronoi_volume_A3": 15.6}, "nearest_atom_to_that_site_now_A": 2.7, "Ti_to_that_A": 4.45, "over_the_lowest_form_eV": {"r²SCAN": 0.05}}, {"form": "D", "Ti": {"neighbours_A": {"Mo": [2.72, 2.72, 2.72, 2.76, 2.76, 2.76, 2.82, 3.09, 3.09, 3.09, 3.18, 3.18, 3.18]}, "next_atom_beyond_those_A": 4.36, "Voronoi_volume_A3": 17.5, "from_the_nearest_Mo_site_A": 0.09, "Bader_charge_e": 1.21}, "emptiest_Mo_site_before_it_was_emptied": {"neighbours_A": {"Mo": [2.73, 2.73, 2.73, 2.73, 2.73, 2.73, 2.73, 2.73, 3.15, 3.15, 3.15, 3.15, 3.15, 3.15]}, "next_atom_beyond_those_A": 4.46, "Voronoi_volume_A3": 15.6}, "nearest_atom_to_that_site_now_A": 2.64, "Ti_to_that_A": 2.64, "over_the_lowest_form_eV": {"r²SCAN": 0.14}}], "lowest_form_over_the_lowest_state_of_Ti_here_eV": {"r²SCAN": 3.07, "PBEsol": 2.99, "RPBE": 2.77}, "main_hops": [{"hop": 1, "between_forms": ["D", "D"], "atoms_that_move_A": [["Ti", 2.55]], "Ti_at_the_top": {"neighbours_A": {"Mo": [2.69, 2.69, 2.69, 2.69, 2.69, 2.69]}, "next_atom_beyond_those_A": 3.38, "Voronoi_volume_A3": 19.6, "Bader_charge_e": 1.18}, "top_over_its_two_ends_eV": {"r²SCAN": [1.12, 1.12]}, "top_over_the_lowest_form_eV": {"r²SCAN": 1.26}}, {"hop": 2, "between_forms": ["C", "D"], "atoms_that_move_A": [["Mo", 2.68]], "Mo_at_the_top": {"neighbours_A": {"Mo": [2.65, 2.65, 2.66, 2.69, 2.69, 2.7]}, "next_atom_beyond_those_A": 3.22, "Voronoi_volume_A3": 19.3, "Bader_charge_e": 0.09}, "top_over_its_two_ends_eV": {"r²SCAN": [1.44, 1.35]}, "top_over_the_lowest_form_eV": {"r²SCAN": 1.49}}], "lowest_route_in_any_direction": {"hops_in_a_repeat": 7, "repeat_A": 2.74, "highest_hop": 2, "migration_barrier_eV": {"r²SCAN": 1.49, "PBEsol": 1.4, "RPBE": 1.32}}}, {"defect": "Ti as an interstitial, or on a site beside an interstitial Mo atom", "not_calculated": "The learned potential put this defect's forms, and any routes that it found, over 1 eV above another's."}], "at_the_boundary": [{"defect": "Ti on a site", "searched": {"PET-OMAD": {"starts": 30, "forms": 14}, "r²SCAN": {"forms": 5}}, "forms": [{"form": "A", "Ti": {"height_A": 0.0, "neighbours_A": {"Mo": [2.69, 2.69, 2.87, 2.87, 2.9, 2.9, 2.93, 2.93, 3.0, 3.0, 3.26, 3.26]}, "next_atom_beyond_those_A": 3.44, "Voronoi_volume_A3": 17.6, "from_the_nearest_Mo_site_A": 0.0, "Bader_charge_e": 1.23}, "over_the_lowest_form_eV": {"r²SCAN": 0.0}}, {"form": "B", "Ti": {"height_A": 3.37, "neighbours_A": {"Mo": [2.63, 2.63, 2.74, 2.74, 2.76, 2.77, 2.8, 2.8, 3.13, 3.13, 3.15, 3.15, 3.16]}, "next_atom_beyond_those_A": 3.98, "Voronoi_volume_A3": 15.9, "from_the_nearest_Mo_site_A": 0.04, "Bader_charge_e": 1.16}, "over_the_lowest_form_eV": {"r²SCAN": 0.05}}, {"form": "C", "Ti": {"height_A": 3.41, "neighbours_A": {"Mo": [2.69, 2.7, 2.71, 2.74, 2.77, 2.77, 2.83, 2.92, 3.01, 3.08, 3.1, 3.14, 3.15, 3.17]}, "next_atom_beyond_those_A": 4.21, "Voronoi_volume_A3": 15.9, "from_the_nearest_Mo_site_A": 0.01, "Bader_charge_e": 1.21}, "over_the_lowest_form_eV": {"r²SCAN": 0.08}}], "lowest_form_over_the_lowest_state_of_Ti_here_eV": {"r²SCAN": 0.0, "PBEsol": 0.0, "RPBE": 0.0}}, {"defect": "Ti in place of Mo, with one Mo vacancy", "searched": {"PET-OMAD": {"starts": 292, "forms": 323, "paths": 574}, "r²SCAN": {"forms": 29, "paths": 11, "further_tops_looked_at": 4}}, "forms": [{"form": "A", "Ti": {"height_A": 0.74, "neighbours_A": {"Mo": [2.72, 2.86, 2.9, 2.93, 3.1, 3.13, 3.21, 3.22, 3.24, 3.29, 3.32, 3.51, 3.52, 3.52, 3.57, 3.6]}, "next_atom_beyond_those_A": 4.09, "Voronoi_volume_A3": 21.0, "from_the_nearest_Mo_site_A": 1.25, "Bader_charge_e": 1.23}, "emptiest_Mo_site_before_it_was_emptied": {"height_A": 1.92, "neighbours_A": {"Mo": [2.51, 2.59, 2.69, 2.71, 2.78, 2.8, 2.93, 2.96, 3.05, 3.06, 3.08, 3.17, 3.26]}, "next_atom_beyond_those_A": 4.15, "Voronoi_volume_A3": 15.9}, "nearest_atom_to_that_site_now_A": 1.28, "Ti_to_that_A": 1.28, "over_the_lowest_form_eV": {"r²SCAN": 0.0}}, {"form": "B", "Ti": {"height_A": 0.22, "neighbours_A": {"Mo": [2.4, 2.64, 2.7, 2.82, 2.84, 2.9, 2.96, 3.06, 3.06, 3.11, 3.14, 3.16]}, "next_atom_beyond_those_A": 3.83, "Voronoi_volume_A3": 16.9, "from_the_nearest_Mo_site_A": 0.23, "Bader_charge_e": 1.09}, "emptiest_Mo_site_before_it_was_emptied": {"height_A": 0.39, "neighbours_A": {"Mo": [2.52, 2.56, 2.65, 2.67, 2.74, 2.78, 2.9, 2.93, 3.02, 3.02, 3.23, 3.24]}, "next_atom_beyond_those_A": 4.04, "Voronoi_volume_A3": 15.8}, "nearest_atom_to_that_site_now_A": 1.55, "Ti_to_that_A": 4.24, "host_atoms_well_off_their_sites": 1, "over_the_lowest_form_eV": {"r²SCAN": 0.23}}, {"form": "C", "Ti": {"height_A": 1.82, "neighbours_A": {"Mo": [2.59, 2.63, 2.65, 2.7, 2.73, 2.85, 2.87, 2.95, 3.12, 3.13, 3.18]}, "next_atom_beyond_those_A": 3.41, "Voronoi_volume_A3": 16.9, "from_the_nearest_Mo_site_A": 0.23, "Bader_charge_e": 1.12}, "emptiest_Mo_site_before_it_was_emptied": {"height_A": 0.39, "neighbours_A": {"Mo": [2.52, 2.56, 2.65, 2.67, 2.74, 2.78, 2.9, 2.93, 3.02, 3.02, 3.23, 3.24]}, "next_atom_beyond_those_A": 4.04, "Voronoi_volume_A3": 15.8}, "nearest_atom_to_that_site_now_A": 1.56, "Ti_to_that_A": 4.86, "host_atoms_well_off_their_sites": 1, "over_the_lowest_form_eV": {"r²SCAN": 0.28}}, {"form": "D", "Ti": {"height_A": 1.23, "neighbours_A": {"Mo": [2.5, 2.53, 2.65, 2.69, 2.79, 2.8, 2.94, 2.94, 3.02, 3.05, 3.22, 3.26]}, "next_atom_beyond_those_A": 3.95, "Voronoi_volume_A3": 16.1, "from_the_nearest_Mo_site_A": 1.26, "Bader_charge_e": 1.08}, "emptiest_Mo_site_before_it_was_emptied": {"height_A": 1.95, "neighbours_A": {"Mo": [2.66, 2.66, 2.67, 2.67, 2.68, 2.68, 2.78, 2.78, 3.05, 3.07, 3.08, 3.26, 3.26]}, "next_atom_beyond_those_A": 4.14, "Voronoi_volume_A3": 15.3}, "nearest_atom_to_that_site_now_A": 1.55, "Ti_to_that_A": 1.55, "host_atoms_well_off_their_sites": 3, "over_the_lowest_form_eV": {"r²SCAN": 0.3}}, {"form": "E", "Ti": {"height_A": 0.32, "neighbours_A": {"Mo": [2.48, 2.58, 2.66, 2.68, 2.77, 2.79, 2.95, 3.02, 3.05, 3.15, 3.17, 3.17]}, "next_atom_beyond_those_A": 3.88, "Voronoi_volume_A3": 16.2, "from_the_nearest_Mo_site_A": 0.09, "Bader_charge_e": 1.08}, "emptiest_Mo_site_before_it_was_emptied": {"height_A": 0.39, "neighbours_A": {"Mo": [2.52, 2.56, 2.65, 2.67, 2.74, 2.78, 2.9, 2.93, 3.02, 3.02, 3.23, 3.24]}, "next_atom_beyond_those_A": 4.04, "Voronoi_volume_A3": 15.8}, "nearest_atom_to_that_site_now_A": 2.16, "Ti_to_that_A": 4.65, "over_the_lowest_form_eV": {"r²SCAN": 0.41}}], "lowest_form_over_the_lowest_state_of_Ti_here_eV": {"r²SCAN": 1.33, "PBEsol": 1.41, "RPBE": 1.25}, "main_hops": [{"hop": 1, "between_forms": ["D", "C"], "atoms_that_move_A": [["Mo", 1.41], ["Ti", 1.31], ["Mo", 1.15]], "Ti_at_the_top": {"height_A": 1.66, "neighbours_A": {"Mo": [2.49, 2.5, 2.68, 2.77, 2.78, 2.9, 2.93, 3.07]}, "next_atom_beyond_those_A": 3.25, "Voronoi_volume_A3": 17.0, "Bader_charge_e": 1.08}, "top_over_its_two_ends_eV": {"r²SCAN": [0.21, 0.23]}, "top_over_the_lowest_form_eV": {"r²SCAN": 0.51}}, {"hop": 2, "between_forms": ["one that isn't listed", "one that isn't listed"], "atoms_that_move_A": [["Mo", 2.21], ["Mo", 1.5]], "Mo_at_the_top": {"height_A": 0.03, "neighbours_A": {"Mo": [2.41, 2.43, 2.6, 2.64]}, "next_atom_beyond_those_A": 2.95, "Voronoi_volume_A3": 18.1, "Bader_charge_e": -0.06}, "top_over_the_lowest_form_eV": {"r²SCAN": 1.21}}, {"hop": 3, "between_forms": ["B", "E"], "atoms_that_move_A": [["Mo", 2.23], ["Mo", 1.51]], "Mo_at_the_top": {"height_A": 0.03, "neighbours_A": {"Mo": [2.41, 2.43, 2.6, 2.65]}, "next_atom_beyond_those_A": 2.96, "Voronoi_volume_A3": 18.1, "Bader_charge_e": -0.06}, "top_over_its_two_ends_eV": {"r²SCAN": [1.01, 0.82]}, "top_over_the_lowest_form_eV": {"r²SCAN": 1.24}}], "lowest_route_along_[310]": {"highest_hop": 3, "migration_barrier_eV": {"r²SCAN": 1.24, "PBEsol": 1.26, "RPBE": 1.27}}, "lowest_route_along_[-130]": {"highest_hop": 3, "migration_barrier_eV": {"r²SCAN": 1.24, "PBEsol": 1.26, "RPBE": 1.27}}}, {"defect": "Ti as an interstitial, or on a site beside an interstitial Mo atom", "searched": {"PET-OMAD": {"starts": 263, "forms": 100, "paths": 871}, "r²SCAN": {"forms": 28, "paths": 21, "further_tops_looked_at": 6}}, "forms": [{"form": "A", "Ti": {"height_A": 0.06, "neighbours_A": {"Mo": [2.71, 2.77, 2.8, 2.83, 2.91, 2.96, 2.98, 2.99, 3.01, 3.02, 3.09, 3.09, 3.39, 3.42]}, "next_atom_beyond_those_A": 3.46, "Voronoi_volume_A3": 17.6, "from_the_nearest_Mo_site_A": 0.17, "Bader_charge_e": 1.26}, "Mo_atom_farthest_off_a_site": {"height_A": 0.66, "neighbours_A": {"Mo": [2.35, 2.42, 2.46, 2.55, 2.75, 2.75, 2.93, 2.93, 2.98, 3.02]}, "next_atom_beyond_those_A": 3.45, "Voronoi_volume_A3": 14.5, "from_the_nearest_Mo_site_A": 1.19}, "Ti_to_that_A": 4.81, "host_atoms_well_off_their_sites": 2, "over_the_lowest_form_eV": {"r²SCAN": 0.0}}, {"form": "B", "Ti": {"height_A": 0.06, "neighbours_A": {"Mo": [2.71, 2.77, 2.81, 2.83, 2.91, 2.96, 2.99, 3.0, 3.01, 3.02, 3.09, 3.1, 3.4, 3.41]}, "next_atom_beyond_those_A": 3.46, "Voronoi_volume_A3": 17.6, "from_the_nearest_Mo_site_A": 0.17, "Bader_charge_e": 1.26}, "Mo_atom_farthest_off_a_site": {"height_A": 0.65, "neighbours_A": {"Mo": [2.35, 2.42, 2.46, 2.55, 2.75, 2.76, 2.92, 2.93, 2.98, 3.02]}, "next_atom_beyond_those_A": 3.46, "Voronoi_volume_A3": 14.5, "from_the_nearest_Mo_site_A": 1.19}, "Ti_to_that_A": 4.81, "host_atoms_well_off_their_sites": 2, "over_the_lowest_form_eV": {"r²SCAN": 0.02}}, {"form": "C", "Ti": {"height_A": 0.01, "neighbours_A": {"Mo": [2.67, 2.68, 2.87, 2.88, 2.88, 2.88, 2.94, 2.94, 2.97, 2.97]}, "next_atom_beyond_those_A": 3.29, "Voronoi_volume_A3": 17.4, "from_the_nearest_Mo_site_A": 0.02, "Bader_charge_e": 1.24}, "Mo_atom_farthest_off_a_site": {"height_A": 0.65, "neighbours_A": {"Mo": [2.36, 2.42, 2.47, 2.55, 2.74, 2.75, 2.93, 2.94, 3.0, 3.03]}, "next_atom_beyond_those_A": 3.41, "Voronoi_volume_A3": 14.5, "from_the_nearest_Mo_site_A": 1.18}, "Ti_to_that_A": 6.09, "host_atoms_well_off_their_sites": 2, "over_the_lowest_form_eV": {"r²SCAN": 0.06}}, {"form": "D", "Ti": {"height_A": 0.73, "neighbours_A": {"Mo": [2.31, 2.4, 2.41, 2.59, 2.8, 2.82, 2.86, 2.87, 2.96, 2.96]}, "next_atom_beyond_those_A": 3.4, "Voronoi_volume_A3": 14.2, "from_the_nearest_Mo_site_A": 1.23, "Bader_charge_e": 0.89}, "host_atoms_well_off_their_sites": 1, "over_the_lowest_form_eV": {"r²SCAN": 0.1}}, {"form": "E", "Ti": {"height_A": 0.0, "neighbours_A": {"Mo": [2.67, 2.67, 2.88, 2.88, 2.88, 2.88, 2.94, 2.94, 2.97, 2.97]}, "next_atom_beyond_those_A": 3.3, "Voronoi_volume_A3": 17.4, "from_the_nearest_Mo_site_A": 0.03, "Bader_charge_e": 1.24}, "Mo_atom_farthest_off_a_site": {"height_A": 0.65, "neighbours_A": {"Mo": [2.36, 2.42, 2.47, 2.54, 2.74, 2.75, 2.93, 2.93, 3.0, 3.03]}, "next_atom_beyond_those_A": 3.4, "Voronoi_volume_A3": 14.5, "from_the_nearest_Mo_site_A": 1.18}, "Ti_to_that_A": 6.09, "host_atoms_well_off_their_sites": 2, "over_the_lowest_form_eV": {"r²SCAN": 0.1}}, {"form": "F", "Ti": {"height_A": 0.02, "neighbours_A": {"Mo": [2.6, 2.78, 2.79, 2.83, 2.84, 2.86, 2.9, 3.0, 3.01, 3.03, 3.19]}, "next_atom_beyond_those_A": 3.43, "Voronoi_volume_A3": 17.6, "from_the_nearest_Mo_site_A": 0.17, "Bader_charge_e": 1.21}, "Mo_atom_farthest_off_a_site": {"height_A": 0.67, "neighbours_A": {"Mo": [2.31, 2.41, 2.41, 2.65, 2.74, 2.81, 2.81, 2.92, 2.95, 3.04]}, "next_atom_beyond_those_A": 3.35, "Voronoi_volume_A3": 14.3, "from_the_nearest_Mo_site_A": 1.61}, "Ti_to_that_A": 4.43, "host_atoms_well_off_their_sites": 1, "over_the_lowest_form_eV": {"r²SCAN": 0.69}}, {"form": "G", "Ti": {"height_A": 0.03, "neighbours_A": {"Mo": [2.68, 2.68, 2.85, 2.88, 2.89, 2.91, 2.93, 2.94, 2.99, 3.02, 3.28, 3.35]}, "next_atom_beyond_those_A": 3.44, "Voronoi_volume_A3": 17.7, "from_the_nearest_Mo_site_A": 0.03, "Bader_charge_e": 1.23}, "Mo_atom_farthest_off_a_site": {"height_A": 1.37, "neighbours_A": {"Mo": [2.38, 2.44, 2.51, 2.54, 2.65, 2.73]}, "next_atom_beyond_those_A": 3.03, "Voronoi_volume_A3": 15.7, "from_the_nearest_Mo_site_A": 1.68}, "Ti_to_that_A": 4.36, "host_atoms_well_off_their_sites": 3, "over_the_lowest_form_eV": {"r²SCAN": 0.93}}], "lowest_form_over_the_lowest_state_of_Ti_here_eV": {"r²SCAN": 1.97, "PBEsol": 1.99, "RPBE": 1.84}, "main_hops": [{"hop": 1, "between_forms": ["B", "D"], "atoms_that_move_A": [["Mo", 2.07], ["Ti", 1.07], ["Mo", 1.05]], "Ti_at_the_top": {"height_A": 0.4, "neighbours_A": {"Mo": [2.58, 2.66, 2.71, 2.71, 2.74, 2.77, 2.81, 2.98, 3.05, 3.1, 3.12, 3.18, 3.2]}, "next_atom_beyond_those_A": 3.68, "Voronoi_volume_A3": 16.0, "Bader_charge_e": 1.14}, "top_over_its_two_ends_eV": {"r²SCAN": [0.52, 0.44]}, "top_over_the_lowest_form_eV": {"r²SCAN": 0.54}}, {"hop": 2, "between_forms": ["one that isn't listed", "one that isn't listed"], "atoms_that_move_A": [["Mo", 1.41], ["Mo", 1.17], ["Mo", 0.98]], "Mo_at_the_top": {"height_A": 1.37, "neighbours_A": {"Mo": [2.58, 2.61, 2.61, 2.65, 2.77, 2.83, 3.06, 3.08, 3.22], "Ti": [3.09]}, "next_atom_beyond_those_A": 3.27, "Voronoi_volume_A3": 17.2, "Bader_charge_e": 0.04}, "top_over_the_lowest_form_eV": {"r²SCAN": 1.08}}, {"hop": 3, "between_forms": ["one that isn't listed", "one that isn't listed"], "atoms_that_move_A": [["Mo", 1.39], ["Mo", 1.13], ["Mo", 0.99]], "Mo_at_the_top": {"height_A": 1.36, "neighbours_A": {"Mo": [2.58, 2.6, 2.62, 2.64, 2.76, 2.84, 3.06, 3.08, 3.24], "Ti": [3.09]}, "next_atom_beyond_those_A": 3.26, "Voronoi_volume_A3": 17.2, "Bader_charge_e": 0.03}, "top_over_the_lowest_form_eV": {"r²SCAN": 1.09}}, {"hop": 4, "between_forms": ["F", "G"], "atoms_that_move_A": [["Mo", 1.35], ["Mo", 1.19], ["Mo", 0.93]], "Mo_at_the_top": {"height_A": 1.3, "neighbours_A": {"Mo": [2.58, 2.59, 2.6, 2.63, 2.73, 2.85, 3.07, 3.07, 3.1, 3.16]}, "next_atom_beyond_those_A": 3.3, "Voronoi_volume_A3": 17.0, "Bader_charge_e": 0.08}, "top_over_its_two_ends_eV": {"r²SCAN": [0.45, 0.21]}, "top_over_the_lowest_form_eV": {"r²SCAN": 1.14}}, {"hop": 5, "between_forms": ["one that isn't listed", "one that isn't listed"], "atoms_that_move_A": [["Mo", 1.53], ["Mo", 1.14]], "Mo_at_the_top": {"height_A": 1.3, "neighbours_A": {"Mo": [2.58, 2.59, 2.6, 2.63, 2.74, 2.84, 3.07, 3.07, 3.11, 3.17]}, "next_atom_beyond_those_A": 3.3, "Voronoi_volume_A3": 17.0, "Bader_charge_e": 0.09}, "top_over_the_lowest_form_eV": {"r²SCAN": 1.15}}], "lowest_route_along_[310]": {"hops_in_a_repeat": 24, "repeat_A": {"[310]": 4.98, "[-130]": 4.98}, "highest_hop": 5, "migration_barrier_eV": {"r²SCAN": 1.15, "PBEsol": 1.17, "RPBE": 1.08}}, "lowest_route_along_[-130]": {"hops_in_a_repeat": 24, "repeat_A": {"[310]": 4.98, "[-130]": 4.98}, "highest_hop": 5, "migration_barrier_eV": {"r²SCAN": 1.15, "PBEsol": 1.17, "RPBE": 1.08}}}], "result": {"in the perfect crystal": {"carried_in_r²SCAN_by": "Ti in place of Mo, with one Mo vacancy", "activation_energy_eV": {"r²SCAN": 4.56, "PBEsol": 4.38, "RPBE": 4.09}}, "along [310]": {"carried_in_r²SCAN_by": "Ti in place of Mo, with one Mo vacancy", "activation_energy_eV": {"r²SCAN": 2.57, "PBEsol": 2.68, "RPBE": 2.52}}, "along [-130]": {"carried_in_r²SCAN_by": "Ti in place of Mo, with one Mo vacancy", "activation_energy_eV": {"r²SCAN": 2.57, "PBEsol": 2.68, "RPBE": 2.52}}, "segregation_energy_eV_negative_if_bound": {"r²SCAN": 0.12, "PBEsol": 0.18, "RPBE": 0.12}, "easiest_top_over_the_lowest_state_in_the_perfect_crystal_eV": {"r²SCAN": 2.68, "PBEsol": 2.85, "RPBE": 2.64}, "easiest_direction_less_the_perfect_crystal_eV": {"r²SCAN": -1.99, "PBEsol": -1.71, "RPBE": -1.57}, "agreement": "The methods agree on the sign. In r²SCAN, PBEsol and RPBE the activation energy is lower along the boundary. They span 0.42 eV, or 21% of the largest.", "with_the_segregation_energy_counted": {"about": "That difference plus the segregation energy is the change in the activation energy of the flux of Ti, while it's dilute and in equilibrium with the perfect crystal. A strongly bound one soon fills its sites, and then gains less.", "easiest_direction_less_the_perfect_crystal_eV": {"r²SCAN": -1.88, "PBEsol": -1.53, "RPBE": -1.45}, "agreement": "The methods agree on the sign. In r²SCAN, PBEsol and RPBE that flux has a lower activation energy along the boundary. They span 0.43 eV, or 23% of the largest."}, "log10_rates": {"about": "The common logarithm of (kT/h) exp(−E/kT), per second, with that activation energy as E. The prefactor is assumed, and entropies and correlation are left out, so it may be off by a few powers of ten.", "at_100_C": {"easiest direction": {"r²SCAN": -21.8, "PBEsol": -23.3, "RPBE": -21.1, "spread": 2.2}, "perfect crystal": {"r²SCAN": -48.7, "PBEsol": -46.3, "RPBE": -42.3, "spread": 6.4}}, "at_400_C": {"easiest direction": {"r²SCAN": -6.1, "PBEsol": -6.9, "RPBE": -5.7, "spread": 1.2}, "perfect crystal": {"r²SCAN": -21.0, "PBEsol": -19.6, "RPBE": -17.5, "spread": 3.5}}}}, "structures": {"of": "Ti in place of Mo, with one Mo vacancy, at the boundary, relaxed in r²SCAN", "cell_A": [[9.9636, 0.0, 0.0], [0.0, 9.9636, 0.0], [-1.9842, 1.9842, 26.1971]], "boundary_at_z_A": 13.1, "symbols": "Mo Mo Mo Mo Mo Mo Mo Mo Mo Mo Mo Mo Mo Mo Mo Mo Mo Mo Mo Mo Mo Mo Mo Mo Mo Mo Mo Mo Mo Mo Mo Mo Mo Mo Mo Mo Mo Mo Mo Mo Mo Mo Mo Mo Mo Mo Mo Mo Mo Mo Mo Mo Mo Mo Mo Mo Mo Mo Mo Mo Mo Mo Mo Mo Mo Mo Mo Mo Mo Mo Mo Mo Mo Mo Mo Mo Mo Mo Mo Mo Mo Mo Mo Mo Mo Mo Mo Mo Mo Mo Mo Mo Mo Mo Mo Mo Mo Mo Mo Mo Mo Mo Mo Mo Mo Mo Mo Mo Mo Mo Mo Mo Mo Mo Mo Mo Mo Mo Mo Mo Mo Mo Mo Mo Mo Mo Mo Mo Mo Mo Mo Mo Mo Mo Mo Mo Mo Mo Mo Mo Mo Mo Mo Mo Mo Mo Mo Mo Mo Mo Mo Mo Mo Mo Mo Mo Mo Mo Mo Mo Mo Mo Ti", "lowest_form_A": [[8.54, 0.08, 0.0], [5.4, 1.92, 0.0], [1.43, -0.25, 0.39], [2.55, 2.24, 0.39], [3.64, 0.35, 1.73], [5.33, -3.34, 1.73], [6.58, -0.43, 1.92], [7.37, 2.43, 1.92], [4.48, 3.49, 1.95], [4.99, 2.98, 24.25], [3.92, 5.87, 24.27], [6.05, 0.1, 24.27], [3.14, -1.15, 24.47], [1.84, 2.14, 24.47], [3.74, 1.05, 25.81], [1.25, -0.07, 25.81], [13.52, 5.06, 0.0], [10.38, 6.9, 0.0], [6.41, 4.73, 0.39], [7.53, 7.23, 0.39], [8.62, 5.33, 1.73], [10.31, 1.65, 1.73], [11.56, 4.55, 1.92], [12.35, 7.41, 1.92], [9.46, 8.47, 1.95], [9.97, 7.96, 24.25], [8.91, 10.85, 24.27], [11.03, 5.08, 24.27], [8.13, 3.83, 24.47], [6.83, 7.12, 24.47], [8.72, 6.03, 25.81], [6.23, 4.91, 25.81], [1.5, -0.45, 3.4], [2.49, 2.47, 3.41], [4.49, -1.49, 3.42], [5.46, 1.51, 3.42], [8.49, 0.5, 3.42], [5.49, -3.46, 4.96], [3.5, 0.51, 4.96], [7.48, 2.51, 5.0], [6.49, -0.48, 5.0], [4.49, 3.51, 5.01], [1.51, -0.46, 6.56], [4.5, -1.46, 6.56], [2.51, 2.52, 6.57], [5.49, 1.53, 6.58], [8.49, 0.52, 6.57], [0.52, 1.54, 8.12], [3.51, 0.55, 8.13], [2.52, -2.45, 8.14], [6.5, -0.46, 8.16], [4.51, 3.52, 8.18], [1.51, -0.44, 9.7], [4.53, -1.46, 9.7], [5.49, 1.56, 9.74], [2.52, 2.6, 9.74], [8.49, 0.5, 9.71], [0.56, 1.58, 11.2], [2.64, -2.4, 11.22], [3.41, 0.54, 11.19], [4.58, 3.53, 11.46], [6.38, -0.33, 11.36], [2.5, 2.92, 12.84], [1.44, 0.01, 13.13], [4.45, -1.65, 12.92], [6.74, 1.98, 13.49], [4.23, 0.99, 13.51], [6.1, -0.22, 14.81], [4.87, 3.1, 14.87], [1.92, 1.83, 15.03], [-0.94, 1.05, 15.04], [2.95, -1.1, 15.01], [6.92, 1.93, 16.5], [4.01, 0.93, 16.48], [2.97, 3.94, 16.44], [4.92, -2.09, 16.42], [0.98, -0.07, 16.51], [4.96, 2.94, 18.03], [5.96, -0.06, 18.02], [-1.01, 0.95, 18.08], [1.98, 1.94, 18.09], [2.98, -1.05, 18.07], [6.96, 1.96, 19.63], [2.98, 3.94, 19.62], [3.98, 0.96, 19.63], [4.96, -2.03, 19.61], [0.99, -0.05, 19.64], [4.97, 2.96, 21.19], [5.97, -0.03, 21.18], [3.98, 5.95, 21.18], [1.98, 1.97, 21.24], [2.99, -1.03, 21.24], [6.97, 1.99, 22.77], [2.99, 3.95, 22.77], [-0.0, 2.97, 22.78], [3.95, 0.97, 22.79], [1.03, -0.02, 22.79], [6.48, 4.53, 3.4], [7.47, 7.44, 3.41], [9.47, 3.5, 3.42], [10.44, 6.49, 3.42], [13.47, 5.49, 3.43], [10.47, 1.53, 4.96], [8.48, 5.49, 4.96], [12.46, 7.49, 5.0], [11.48, 4.5, 5.01], [9.48, 8.49, 5.01], [6.49, 4.52, 6.55], [9.48, 3.51, 6.57], [7.49, 7.5, 6.57], [10.48, 6.51, 6.56], [13.47, 5.51, 6.58], [5.5, 6.51, 8.15], [8.48, 5.51, 8.12], [7.49, 2.53, 8.13], [11.49, 4.53, 8.18], [9.49, 8.5, 8.17], [6.48, 4.53, 9.7], [9.52, 3.52, 9.71], [10.5, 6.5, 9.7], [7.49, 7.54, 9.72], [13.5, 5.5, 9.77], [5.48, 6.5, 11.3], [7.59, 2.56, 11.17], [8.45, 5.45, 11.15], [9.66, 8.34, 11.38], [11.44, 4.76, 11.49], [7.44, 7.71, 12.7], [8.59, 10.24, 12.7], [6.57, 4.68, 12.89], [9.51, 3.12, 13.1], [11.64, 7.04, 13.45], [9.15, 5.9, 13.52], [11.05, 4.85, 14.86], [9.78, 8.1, 14.8], [6.8, 6.8, 14.97], [7.96, 3.93, 15.07], [11.93, 6.88, 16.45], [8.96, 5.94, 16.49], [7.94, 8.9, 16.49], [9.95, 2.97, 16.52], [5.9, 4.93, 16.44], [9.94, 7.92, 18.02], [10.95, 4.94, 18.04], [3.96, 5.93, 18.01], [6.94, 6.92, 18.05], [7.95, 3.94, 18.1], [11.94, 6.94, 19.62], [7.95, 8.93, 19.63], [8.95, 5.94, 19.63], [9.96, 2.95, 19.64], [5.97, 4.94, 19.63], [9.96, 7.94, 21.18], [10.95, 4.96, 21.2], [8.96, 10.92, 21.2], [6.96, 6.95, 21.24], [7.97, 3.96, 21.24], [11.95, 6.98, 22.77], [7.97, 8.93, 22.78], [4.98, 7.95, 22.77], [8.93, 5.95, 22.79], [6.01, 4.97, 22.79], [3.95, 5.6, 13.84]], "top_of_the_easiest_route_A": [[8.54, 0.08, 0.0], [5.4, 1.92, 0.0], [1.43, -0.25, 0.39], [2.55, 2.24, 0.39], [3.64, 0.35, 1.73], [5.33, -3.34, 1.73], [6.58, -0.43, 1.92], [7.37, 2.43, 1.92], [4.48, 3.49, 1.95], [4.99, 2.98, 24.25], [3.92, 5.87, 24.27], [6.05, 0.1, 24.27], [3.14, -1.15, 24.47], [1.84, 2.14, 24.47], [3.74, 1.05, 25.81], [1.25, -0.07, 25.81], [13.52, 5.06, 0.0], [10.38, 6.9, 0.0], [6.41, 4.73, 0.39], [7.53, 7.23, 0.39], [8.62, 5.33, 1.73], [10.31, 1.65, 1.73], [11.56, 4.55, 1.92], [12.35, 7.41, 1.92], [9.46, 8.47, 1.95], [9.97, 7.96, 24.25], [8.91, 10.85, 24.27], [11.03, 5.08, 24.27], [8.13, 3.83, 24.47], [6.83, 7.12, 24.47], [8.72, 6.03, 25.81], [6.23, 4.91, 25.81], [1.51, -0.48, 3.41], [2.5, 2.43, 3.4], [4.49, -1.51, 3.42], [5.47, 1.48, 3.43], [8.5, 0.48, 3.43], [5.5, -3.51, 4.97], [3.52, 0.45, 4.96], [7.49, 2.45, 5.0], [6.51, -0.54, 5.01], [4.51, 3.45, 5.01], [1.53, -0.55, 6.55], [4.53, -1.55, 6.57], [2.53, 2.44, 6.55], [5.51, 1.44, 6.59], [8.5, 0.44, 6.57], [0.53, 1.43, 8.11], [3.54, 0.43, 8.13], [2.55, -2.55, 8.12], [6.52, -0.58, 8.19], [4.53, 3.42, 8.16], [1.54, -0.56, 9.69], [4.58, -1.58, 9.74], [5.53, 1.41, 9.76], [2.54, 2.45, 9.68], [8.5, 0.36, 9.72], [0.49, 1.4, 11.18], [2.63, -2.52, 11.17], [3.44, 0.39, 11.18], [4.61, 3.3, 11.37], [6.48, -0.59, 11.47], [2.37, 2.67, 12.69], [1.49, -0.12, 13.07], [4.36, -1.79, 13.01], [6.7, 1.97, 13.49], [4.22, 0.99, 13.52], [6.03, -0.1, 14.92], [4.82, 3.22, 14.81], [1.9, 1.97, 15.03], [-0.97, 1.17, 15.02], [2.91, -0.96, 15.04], [6.9, 2.08, 16.47], [3.98, 1.07, 16.5], [2.93, 4.08, 16.42], [4.91, -1.92, 16.51], [0.96, 0.06, 16.52], [4.93, 3.05, 18.02], [5.94, 0.06, 18.06], [-1.03, 1.07, 18.08], [1.95, 2.06, 18.07], [2.94, -0.95, 18.1], [6.94, 2.05, 19.62], [2.96, 4.03, 19.61], [3.95, 1.04, 19.64], [4.95, -1.95, 19.64], [0.97, 0.04, 19.65], [4.96, 3.02, 21.18], [5.96, 0.04, 21.2], [3.96, 6.0, 21.19], [1.96, 2.03, 21.24], [2.98, -0.97, 21.25], [6.96, 2.02, 22.77], [2.99, 3.98, 22.77], [-0.01, 3.0, 22.78], [3.94, 1.0, 22.79], [1.02, 0.02, 22.79], [6.49, 4.5, 3.41], [7.48, 7.42, 3.42], [9.47, 3.47, 3.42], [10.45, 6.46, 3.42], [13.48, 5.46, 3.43], [10.48, 1.47, 4.95], [8.49, 5.43, 4.97], [12.47, 7.44, 5.0], [11.49, 4.45, 4.99], [9.48, 8.43, 5.01], [6.51, 4.44, 6.57], [9.49, 3.44, 6.56], [7.51, 7.41, 6.6], [10.49, 6.42, 6.56], [13.5, 5.43, 6.58], [5.53, 6.41, 8.17], [8.51, 5.41, 8.15], [7.5, 2.42, 8.14], [11.5, 4.43, 8.13], [9.51, 8.39, 8.15], [6.52, 4.43, 9.74], [9.53, 3.39, 9.69], [10.54, 6.4, 9.69], [7.54, 7.38, 9.83], [13.53, 5.38, 9.73], [5.59, 6.42, 11.36], [7.59, 2.4, 11.18], [8.6, 5.26, 11.29], [9.65, 8.3, 11.33], [11.41, 4.51, 11.26], [8.31, 6.9, 13.07], [8.54, 10.07, 12.8], [6.49, 4.57, 12.91], [9.48, 3.04, 13.12], [13.94, 6.2, 14.98], [11.5, 7.02, 13.39], [10.89, 4.99, 14.74], [9.78, 8.19, 14.84], [6.74, 7.12, 14.88], [7.97, 4.12, 14.96], [11.84, 7.02, 16.46], [8.92, 6.09, 16.41], [7.92, 9.06, 16.52], [9.91, 3.1, 16.47], [5.94, 5.05, 16.45], [9.91, 8.03, 18.04], [10.91, 5.04, 18.01], [3.94, 6.02, 18.05], [6.93, 7.02, 18.05], [7.92, 4.05, 18.05], [11.92, 7.01, 19.62], [7.94, 9.01, 19.64], [8.93, 6.02, 19.61], [9.93, 3.04, 19.62], [5.95, 5.02, 19.62], [9.94, 8.0, 21.19], [10.94, 5.02, 21.19], [8.95, 10.98, 21.2], [6.94, 7.0, 21.23], [7.96, 4.01, 21.23], [11.94, 7.0, 22.77], [7.97, 8.96, 22.78], [4.97, 7.98, 22.78], [8.92, 5.98, 22.78], [6.0, 5.0, 22.79], [3.51, 5.2, 12.8]]}, "run_times": ["search for forms and paths on the learned potential PET-OMAD, 20 runs (163 to 165 atoms): 2 to 149 s each on 8 vCPUs (AMD EPYC, AMD EPYC 9755, Intel Xeon).", "search for forms and paths on the learned potential PET-OMAD, 4 runs (163 to 165 atoms): 29 to 4,774 s each on 16 vCPUs (AMD EPYC, AMD EPYC 9755, Intel Xeon 6975P-C).", "force constants on the learned potential PET-OMAD, from which DFT's optimiser starts, 31 runs (163 to 165 atoms): 19 to 241 s each on 8 vCPUs (AMD EPYC, AMD EPYC 9755, Intel Xeon).", "r²SCAN relaxations of forms, paths and saddles in the DFT code, 35 runs (163 to 165 atoms): 15 to 206 s each on one H100.", "r²SCAN single point, with a search for lower electronic states, in the DFT code, 24 runs (127 to 165 atoms): 36 to 65 s each on one H100.", "PBEsol stresses of the perfect crystal, for its lattice, in the DFT code (1 atoms): 5 s on 16 vCPUs (AMD EPYC).", "PBEsol single point, with a search for lower electronic states, in the DFT code, 9 runs (163 to 165 atoms): 24 to 39 s each on one H100.", "RPBE stresses of the perfect crystal, for its lattice, in the DFT code (1 atoms): 4 s on 16 vCPUs (AMD EPYC).", "RPBE single point, with a search for lower electronic states, in the DFT code, 10 runs (163 to 165 atoms): 25 to 40 s each on one H100.", "r²SCAN relaxations of forms, paths and saddles in the DFT code (163 atoms): 3,522 s on 16 vCPUs (Intel Xeon Platinum 8488C).", "r²SCAN single point, with a search for lower electronic states, in the DFT code, 7 runs (127 to 164 atoms): 33 to 46 s each on one H200.", "PBEsol single point, with a search for lower electronic states, in the DFT code, 2 runs (128 to 164 atoms): 25 to 35 s each on one H200.", "search for forms and paths on the learned potential PET-MAD, 8 runs (127 to 129 atoms): 3 to 3,904 s each on 8 vCPUs (AMD EPYC, Intel Xeon).", "r²SCAN relaxations of forms, paths and saddles in the DFT code, 8 runs (127 to 128 atoms): 226 to 912 s each on 8 vCPUs (AMD EPYC).", "RPBE single point, with a search for lower electronic states, in the DFT code (128 atoms): 23 s on one H200.", "PBEsol single point, with a search for lower electronic states, in the DFT code, 4 runs (127 to 128 atoms): 105 to 200 s each on 16 vCPUs (AMD EPYC).", "RPBE single point, with a search for lower electronic states, in the DFT code, 4 runs (127 to 128 atoms): 136 to 144 s each on 16 vCPUs (AMD EPYC).", "r²SCAN single point, with a search for lower electronic states, in the DFT code (128 atoms): 265 s on 16 vCPUs (AMD EPYC)."]}